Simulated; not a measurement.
{"formula": "TiPt7Si2", "space_group": "I4/mmm", "property": "Bader charges", "method": {"name": "r²SCAN, with Bader's analysis of the density", "program": "our DFT code", "known_error": "In our tests on over 100 crystals, our DFT code's and VASP's mean charges of an element differed by 0.01 e in the median, and by about 0.3 e at most, in perchlorates, where our DFT code's match a calculation with all the electrons."}, "notes": ["Sites are numbered by element in the order of the structure's list, and are given only where an element's atoms differ by 0.05 e or more.", "A Bader charge is not an oxidation state: in a salt it's usually smaller, and in an alloy it also counts how the atoms share the space.", "Our own script averages the atoms' charges, and gives any maximum of the density on a bond between two like atoms of a non-metal or metalloid to those atoms.", "Electrons between the atoms, as in an electride, count as an atom's unless the density has a maximum there.", "The values leave out spin–orbit coupling."], "structure": {"cell": {"a": 3.956, "c": 19.527}, "sites": [["Ti", "2a", 0, 0, 0], ["Pt", "2b", 0, 0, 0.5], ["Pt", "4d", 0, 0.5, 0.25], ["Pt", "8g", 0, 0.5, 0.1006], ["Si", "4e", 0, 0, 0.3253]], "relaxed_in": "r²SCAN", "starting_structure": "a guess, made by putting other elements into another crystal's structure, and relaxing or resizing it with learned potentials"}, "values": {"mean_charges_e": {"Ti": 1.73, "Pt": -0.7, "Si": 1.6}, "charges_of_unlike_sites_e": {"Pt1": -0.56, "Pt2": -0.76, "Pt3": -0.71}, "mean_basin_volumes_Å3": {"Ti": 8.9, "Pt": 18.4, "Si": 7.5}}, "ground_state": {"method": "r²SCAN", "program": "our DFT code", "energy_above_hull_meV_per_atom": 9, "magnetic_order": "none"}, "run_times": {"this_property": ["Our DFT code, r²SCAN single point with Bader charges (10 atoms, 675 k-points): 38 s on 4 vCPUs (AMD EPYC)."]}}